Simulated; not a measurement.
{"material": "Pnma Ir₂Si(010) on F-43m ZnS(110)", "family": "metals on semiconductors and insulators", "design": {"substrate": "ZnS", "film": "Ir2Si", "fit": 1}, "method": "One abrupt interface between two stoichiometric slabs in vacuum, at 0 K, with the film strained to the substrate. Indices are on the axes of each space group's standard setting. Each crystal was relaxed beforehand in r²SCAN+rVV10 in VASP. The learned potential PET-MAD ranked its faces and endings, and with D3 chose the arrangement, and but for magnetic metals and some other magnets set the film's thinning and inner displacements and each slab's far face, which DFT holds as they are. r²SCAN+rVV10 in our DFT code (PAW, 480 eV, dipole correction) relaxed up to 6 Å on each side of the interface, and the same atoms of each slab alone, for up to three pairs of endings. The values are those of the pair with the highest work of separation less the cost of its two cuts, which is the potential's less what the bare slabs gain in DFT. Band edges are those of the unstrained bulk crystals in HSE06, plus any spin–orbit shift from r²SCAN in VASP, lined up by the atoms' potentials in each slab's middle, and followed to the interface along any field there.", "check_against_measurements": {"summary": "The barriers were compared with published measurements on 249 pairs, whatever face was measured and with a pair's two barriers related by its measured gap, and were 0.45 eV off for electrons and 0.53 for holes (root mean square), with the largest misses on wide gaps. Their differences between two substrates under one metal beat predicting none, though for electrons only narrowly without the gaps of over 5 eV, but those between two metals on one substrate didn't: they were 0.44 eV off against 0.38, though 70% of those measured at 0.2 eV or more had the right sign. The works were compared with those of 62 pairs, mostly from liquid drops on ceramics or glass and then raised by 28% (the median by which the solid metals' calculated surface energies exceed their liquids' measured surface tensions), and were 0.76 J/m² too high on average, most of all on nitrides, SiC and diamond, and their differences were worse than predicting none (1.04 against 0.54 J/m²). The dipole is unchecked. Where two metals' barriers were calculated to differ by 0.65 eV or more, the measured difference was typically a third of that, so a ranking of metals is the calculation's, and may not hold in real contacts. The 25 electron barriers that were calculated at 0.6 eV or less, with 1.5 eV or more for holes, were 0.5 eV too low on average. About a fifth of the library was added after this comparison: most of its magnets, ordered alloys and semimetals, every crystal of over 24 atoms, and those with Pr, Nd or a noble gas. Eleven electron barriers with those metals, seven of them Cr's, were then 0.77 eV off, or 0.43 without Cr on BN, which was 2.2 eV too low. Three more were stopped unfinished.", "properties": {"electron barrier": {"bar": "missed, with an error in a change of substrate of 0.63 eV, against a bar of 0.40 and 1.31 for predicting no change", "least_change_taken_as_resolved": "0.65 eV"}, "hole barrier": {"bar": "missed, with an error in a change of substrate of 0.80 eV, against a bar of 0.40 and 1.71 for predicting no change", "least_change_taken_as_resolved": "0.8 eV"}}, "failed": {"a barrier's change between two metals on one substrate": "an error of 0.44 eV, against a bar of 0.40 and 0.38 for predicting no change", "work of separation": "an error in a change of 1.04 J/m², against a bar of 0.45 and 0.54 for predicting no change"}}, "known_limit": "Against measurements of liquid metals on crystals with a gap, this method's works of separation did worse than predicting no change. They are those of ideal, clean faces, and can be many times the measured ones, above all on diamond, SiC and nitrides. Our DFT code often warns that a k-mesh, which is shifted off Γ, lacks the crystal's symmetry. For 107 bulk crystals with that warning, the HSE06 gaps were within 0.1 eV of VASP's. Its effect on the slabs is untested.", "warnings": ["Nothing tests how far the two crystals would react in time, or whether this interface could be grown. Other faces, endings or oxygen contents can give very different values."], "substrate": {"formula": "ZnS", "space_group": "F-43m", "lattice_lengths_A": [5.37, 5.37, 5.37], "face": "(110)", "cells_in_the_ending": 1, "outer_planes_before_relaxing": "ZnS, ZnS at 1.9 Å", "on_the_relaxed_bare_face": "each element's outermost atom lies at a depth of 0.0 Å for S and 0.6 Å for Zn", "hse06_gap_eV": 3.4, "r2scan_rvv10_gap_without_spin_orbit_coupling_eV": 2.7, "spin_orbit_coupling_included": true, "bare_ionisation_energy_eV": 6.79, "bare_electron_affinity_eV": 3.39}, "film": {"formula": "Ir2Si", "space_group": "Pnma", "lattice_lengths_A": [5.265, 3.976, 7.646], "face": "(010)", "cells_in_the_ending": 1, "outer_planes_before_relaxing": "Ir₄Si₂, Ir₄Si₂ at 2.0 Å", "on_the_relaxed_bare_face": "each element's outermost atom lies at a depth of 0.0 Å for Si and 0.1 Å for Ir", "note": "The lattice lengths are the unstrained crystal's, and the bare levels the strained film's.", "bare_work_function_eV": 5.22}, "fit": "1 cell of Ir₂Si(010) on 2 of ZnS(110), with [100] along [001], in 40.8 Å² and 76 atoms; the film is strained by +2.0% and −0.7% in the plane and −0.5% along its normal", "values": {"electron_barrier_eV": 1.8, "hole_barrier_eV": 1.6, "work_of_separation_J_per_m2": 1.48, "shortest_distance_across_A": 2.36, "interface_dipole_eV": 0.03}, "standard_errors": {}, "definitions": {"electron_barrier_eV": "The substrate's conduction edge less the Fermi level.", "hole_barrier_eV": "The Fermi level less the substrate's valence edge.", "work_of_separation_J_per_m2": "The energy to part the interface into two relaxed slabs, with the film still strained.", "shortest_distance_across_A": "The shortest distance between an atom of the substrate and one of the film.", "interface_dipole_eV": "How far joining raises the film's levels against the substrate's, from where a common vacuum level puts them."}, "search": ["the learned potential PET-MAD, with D3's dispersion, relaxed 32 placings, and has a work of separation of 1.50 J/m² for this one", "ZnS ends, before relaxing and in one cell of its face, in ZnS, ZnS at 1.9 Å", "Ir₂Si ends, before relaxing and in one cell of its face, in Ir₄Si₂, Ir₄Si₂ at 2.0 Å"], "other_endings": [], "bonding": "shortest distance across 2.36 Å (Ir–S, the film's atom first); contacts within 1.17 times their covalent radii and 0.7 Å of both atoms' shortest: Ir–S 4.9 per nm² at 2.36–2.42 Å, Ir–Zn 7.4 per nm² at 2.53–3.01 Å", "structure": {"cell_A": [[0.0, 5.37, 0.0], [-7.595, 0.0, 0.0], [0.0, 0.0, 43.2]], "symbols": "Zn S Zn S Zn S Zn S Zn S Zn S Zn S Zn S Zn S Zn S Zn S Zn S Zn S Zn S Zn S Zn S Zn S Zn S Zn S Zn S Ir Ir Ir Ir Si Si Ir Ir Ir Ir Si Si Ir Ir Ir Ir Si Si Ir Ir Ir Ir Si Si Ir Ir Ir Ir Si Si Ir Ir Ir Ir Si Si", "substrate_atoms": 40, "positions_from_the_learned_potential_A": [[-1.9, 3.07, 7.47], [-0.0, 4.12, 6.9], [-3.8, 5.37, 8.84], [-1.9, 1.34, 8.94], [-1.9, 2.7, 10.85], [-3.8, 4.05, 10.8], [-0.0, 5.37, 12.72], [-1.9, 1.34, 12.72], [-1.9, 2.69, 14.62], [-0.0, 4.03, 14.62], [-3.8, 0.0, 16.52], [-1.9, 1.34, 16.52], [-1.9, 2.69, 18.42], [-3.8, 4.03, 18.42], [-3.81, 5.37, 20.31], [-1.9, 1.33, 20.3], [-1.88, 2.7, 22.16], [-3.79, 4.0, 22.19], [-3.78, 5.33, 24.07], [-1.84, 1.37, 24.05], [-5.7, 3.07, 7.47], [-3.8, 4.12, 6.9], [-7.59, 5.37, 8.84], [-5.7, 1.34, 8.94], [-5.7, 2.7, 10.85], [-7.59, 4.05, 10.8], [-3.8, 5.37, 12.72], [-5.7, 1.34, 12.72], [-5.7, 2.69, 14.62], [-3.8, 4.03, 14.62], [0.0, 0.0, 16.52], [-5.7, 1.34, 16.52], [-5.7, 2.69, 18.42], [0.0, 4.03, 18.42], [-7.58, 0.02, 20.3], [-5.69, 1.36, 20.34], [-5.72, 2.73, 22.24], [-0.01, 4.03, 22.17], [-0.05, 5.2, 24.15], [-5.75, 1.26, 24.04], [-2.54, 3.81, 36.18], [-3.32, 1.12, 36.18], [-5.39, 3.07, 36.21], [-0.47, 0.38, 36.21], [-0.32, 2.83, 36.3], [-5.54, 0.15, 36.3], [-7.06, 4.03, 34.28], [-6.4, 1.35, 34.27], [-4.34, 4.8, 34.25], [-1.52, 2.12, 34.25], [-1.79, 5.06, 34.31], [-4.07, 2.37, 34.31], [-2.57, 3.78, 32.33], [-3.29, 1.09, 32.33], [-5.36, 3.03, 32.31], [-0.5, 0.34, 32.31], [-0.25, 2.8, 32.3], [-5.61, 0.11, 32.3], [-7.11, 4.06, 30.32], [-6.37, 1.35, 30.36], [-4.29, 4.79, 30.34], [-1.54, 2.09, 30.34], [-1.8, 5.04, 30.34], [-4.04, 2.36, 30.36], [-2.54, 3.78, 28.4], [-3.28, 1.12, 28.41], [-5.41, 3.03, 28.43], [-0.47, 0.42, 28.33], [-0.28, 2.8, 28.25], [-5.61, 0.09, 28.32], [-7.09, 4.06, 26.37], [-6.32, 1.38, 26.35], [-4.21, 4.72, 26.49], [-1.75, 2.08, 26.33], [-1.76, 4.97, 26.38], [-4.15, 2.37, 26.44]], "relaxed_positions_A": [[-1.9, 3.07, 7.47], [-0.0, 4.12, 6.9], [-3.8, 5.37, 8.84], [-1.9, 1.34, 8.94], [-1.9, 2.7, 10.85], [-3.8, 4.05, 10.8], [0.0, 5.37, 12.72], [-1.9, 1.34, 12.72], [-1.9, 2.69, 14.62], [0.0, 4.03, 14.62], [-3.8, 0.0, 16.52], [-1.9, 1.34, 16.52], [-1.9, 2.69, 18.42], [-3.8, 4.03, 18.42], [-3.81, 5.36, 20.32], [-1.91, 1.33, 20.3], [-1.89, 2.7, 22.17], [-3.8, 4.0, 22.2], [-3.79, 5.33, 24.09], [-1.86, 1.35, 24.05], [-5.7, 3.07, 7.47], [-3.8, 4.12, 6.9], [-7.59, 5.37, 8.84], [-5.7, 1.34, 8.94], [-5.7, 2.7, 10.85], [-7.59, 4.05, 10.8], [-3.8, 5.37, 12.72], [-5.7, 1.34, 12.72], [-5.7, 2.69, 14.62], [-3.8, 4.03, 14.62], [0.0, 0.0, 16.52], [-5.7, 1.34, 16.52], [-5.7, 2.69, 18.42], [0.0, 4.03, 18.42], [-7.59, 0.02, 20.3], [-5.69, 1.35, 20.33], [-5.72, 2.73, 22.23], [-0.02, 4.02, 22.16], [-0.06, 5.2, 24.14], [-5.77, 1.24, 24.01], [-2.53, 3.82, 36.2], [-3.31, 1.14, 36.2], [-5.38, 3.08, 36.23], [-0.47, 0.39, 36.23], [-0.32, 2.84, 36.32], [-5.53, 0.16, 36.32], [-7.05, 4.05, 34.3], [-6.39, 1.36, 34.29], [-4.33, 4.82, 34.27], [-1.52, 2.13, 34.27], [-1.78, 5.07, 34.33], [-4.06, 2.39, 34.33], [-2.56, 3.79, 32.35], [-3.28, 1.11, 32.35], [-5.36, 3.04, 32.33], [-0.49, 0.36, 32.33], [-0.25, 2.81, 32.32], [-5.6, 0.13, 32.32], [-7.12, 4.07, 30.33], [-6.35, 1.36, 30.37], [-4.26, 4.8, 30.36], [-1.55, 2.11, 30.37], [-1.8, 5.09, 30.36], [-4.03, 2.38, 30.37], [-2.49, 3.79, 28.43], [-3.29, 1.15, 28.42], [-5.42, 3.04, 28.44], [-0.44, 0.43, 28.33], [-0.26, 2.79, 28.27], [-5.61, 0.09, 28.32], [-7.1, 4.08, 26.38], [-6.29, 1.4, 26.31], [-4.18, 4.71, 26.52], [-1.75, 2.12, 26.34], [-1.75, 5.01, 26.4], [-4.14, 2.38, 26.47]], "largest_force_eV_per_A": 0.028}, "run_times": ["structure search with the learned potential PET-MAD and D3 (76 atoms): 200 s on 16 vCPUs (AMD EPYC).", "r²SCAN+rVV10 potentials and edges of a bulk crystal in our DFT code (2 atoms): 4 s on 16 vCPUs (AMD EPYC).", "HSE06 band edges of a bulk crystal in our DFT code (2 atoms): 9 s on 16 vCPUs (Intel Xeon).", "r²SCAN+rVV10 relaxation of a slab in our DFT code, 3 runs (36 to 76 atoms): 22 to 158 s each on 16 vCPUs (AMD EPYC).", "r²SCAN+rVV10 single point of a slab in our DFT code, 3 runs (36 to 76 atoms): 23 to 101 s each on 16 vCPUs (AMD EPYC)."]}